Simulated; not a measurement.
{"material": "C2/m Sb₂AsS₂(20-1) on F-43m ZnSe(110)", "family": "junctions of semiconductors and insulators", "design": {"substrate": "ZnSe", "film": "Sb2AsS2", "fit": 1}, "method": "One abrupt interface between two stoichiometric slabs in vacuum, at 0 K, with the film strained to the substrate. Indices are on the axes of each space group's standard setting. Each crystal was relaxed beforehand in r²SCAN+rVV10 in VASP. The learned potential PET-MAD ranked its faces and endings, and with D3 chose the arrangement, and but for magnetic metals and some other magnets set the film's thinning and inner displacements and each slab's far face, which DFT holds as they are. r²SCAN+rVV10 in our DFT code (PAW, 480 eV, dipole correction) relaxed up to 6 Å on each side of the interface, and the same atoms of each slab alone, for up to three pairs of endings. The values are those of the pair with the highest work of separation less the cost of its two cuts, which is the potential's less what the bare slabs gain in DFT. Band edges are those of the unstrained bulk crystals in HSE06, plus any spin–orbit shift from r²SCAN in VASP, lined up by the atoms' potentials in each slab's middle, and followed to the interface along any field there.", "check_against_measurements": {"summary": "The valence offsets were compared with published measurements on 103 pairs, whatever face was measured, and the conduction offsets on 40, many of them derived from measured gaps. They were 0.91 and 0.93 eV off (root mean square). Half of the valence offsets were within 0.38 eV, but 19 missed by over 1 eV, and the worst by 3.9 eV. Sorted afterwards, those with a face that is said to be made neutral by a partly filled plane, or with a warning of a field, did no better than predicting no change, and those with a gap of over 6 eV were about 1.2 eV off. The work and the dipole are unchecked. About a fifth of the library was added after this comparison: most of its magnets, ordered alloys and semimetals, every crystal of over 24 atoms, and those with Pr, Nd or a noble gas.", "properties": {"valence offset": {"bar": "missed, with a mean error in a change of 0.92 eV, against a bar of 0.35 and 1.76 for predicting no change", "least_change_taken_as_resolved": "0.95 eV"}, "conduction offset": {"bar": "missed, with a mean error in a change of 0.70 eV, against a bar of 0.35 and 1.42 for predicting no change", "least_change_taken_as_resolved": "0.95 eV"}}}, "known_limit": "Our DFT code often warns that a k-mesh, which is shifted off Γ, lacks the crystal's symmetry. For 107 bulk crystals with that warning, the HSE06 gaps were within 0.1 eV of VASP's. Its effect on the slabs is untested.", "warnings": ["Nothing tests how far the two crystals would react in time, or whether this interface could be grown. Other faces, endings or oxygen contents can give very different values."], "substrate": {"formula": "ZnSe", "space_group": "F-43m", "lattice_lengths_A": [5.645, 5.645, 5.645], "face": "(110)", "cells_in_the_ending": 1, "outer_planes_before_relaxing": "ZnSe, ZnSe at 2.0 Å", "on_the_relaxed_bare_face": "each element's outermost atom lies at a depth of 0.0 Å for Se and 0.6 Å for Zn", "hse06_gap_eV": 2.34, "r2scan_rvv10_gap_without_spin_orbit_coupling_eV": 1.87, "spin_orbit_coupling_included": true, "bare_ionisation_energy_eV": 6.18, "bare_electron_affinity_eV": 3.84}, "film": {"formula": "Sb2AsS2", "space_group": "C2/m", "lattice_lengths_A": [10.871, 3.943, 12.561], "face": "(20-1)", "cells_in_the_ending": 1, "outer_planes_before_relaxing": "Sb₂AsS, S at 0.5 Å, SbAsS₂ at 2.6 Å, Sb at 2.9 Å", "on_the_relaxed_bare_face": "each element's outermost atom lies at a depth of 0.0 Å for Sb, 0.2 Å for As and 0.2 Å for S", "note": "The lattice lengths are the unstrained crystal's, and the bare levels the strained film's.", "hse06_gap_eV": 0.61, "r2scan_rvv10_gap_without_spin_orbit_coupling_eV": 0.35, "spin_orbit_coupling_included": true, "bare_ionisation_energy_eV": 4.51, "bare_electron_affinity_eV": 3.9}, "fit": "2 cells of Sb₂AsS₂(20-1) on 4 of ZnSe(110), with [010] along [1-10], in 90.1 Å² and 180 atoms; the film is strained by +1.2% and −1.3% in the plane and +0.0% along its normal", "values": {"valence_offset_eV": 1.82, "conduction_offset_eV": 0.08, "work_of_separation_J_per_m2": 0.28, "shortest_distance_across_A": 3.3, "interface_dipole_eV": 0.15, "alignment": "between types I and II, as the two conduction edges are nearly level"}, "standard_errors": {}, "definitions": {"valence_offset_eV": "The film's valence edge less the substrate's.", "conduction_offset_eV": "The film's conduction edge less the substrate's.", "work_of_separation_J_per_m2": "The energy to part the interface into two relaxed slabs, with the film still strained.", "shortest_distance_across_A": "The shortest distance between an atom of the substrate and one of the film.", "interface_dipole_eV": "How far joining raises the film's levels against the substrate's, from where a common vacuum level puts them."}, "search": ["the learned potential PET-MAD, with D3's dispersion, relaxed 32 placings, and has a work of separation of 0.32 J/m² for this one", "ZnSe ends, before relaxing and in one cell of its face, in ZnSe, ZnSe at 2.0 Å", "Sb₂AsS₂ ends, before relaxing and in one cell of its face, in Sb₂AsS, S at 0.5 Å, SbAsS₂ at 2.6 Å, Sb at 2.9 Å"], "other_endings": [], "bonding": "shortest distance across 3.30 Å (As–Se, the film's atom first); contacts within 1.17 times their covalent radii and 0.7 Å of both atoms' shortest: none", "structure": {"cell_A": [[3.991, 0.0, 0.0], [0.0, 22.579, 0.0], [0.0, 0.0, 60.48]], "symbols": "Zn Se Zn Se Zn Se Zn Se Zn Se Zn Se Zn Se Zn Se Zn Se Zn Se Zn Se Zn Se Zn Se Zn Se Zn Se Zn Se Zn Se Zn Se Zn Se Zn Se Zn Se Zn Se Zn Se Zn Se Zn Se Zn Se Zn Se Zn Se Zn Se Zn Se Zn Se Zn Se Zn Se Zn Se Zn Se Zn Se Zn Se Zn Se Zn Se Zn Se Sb S As Sb S S Sb As S Sb Sb S As Sb S S Sb As S Sb Sb S As Sb S S Sb As S Sb Sb S As Sb S S Sb As S Sb Sb S As Sb S S Sb As S Sb Sb S As Sb S S Sb As S Sb Sb S As Sb S S Sb As S Sb Sb S As Sb S S Sb As S Sb Sb S As Sb S S Sb As S Sb Sb S As Sb S S Sb As S Sb", "substrate_atoms": 80, "positions_from_the_learned_potential_A": [[1.99, 3.24, 8.01], [3.99, 4.36, 7.38], [0.0, 22.57, 9.45], [2.0, 1.41, 9.55], [2.0, 2.83, 11.55], [0.0, 4.25, 11.51], [0.0, 0.0, 13.52], [2.0, 1.41, 13.52], [2.0, 2.82, 15.51], [0.0, 4.23, 15.51], [0.0, 0.0, 17.51], [2.0, 1.41, 17.51], [2.0, 2.82, 19.51], [0.0, 4.23, 19.51], [0.0, 0.0, 21.48], [2.0, 1.42, 21.52], [2.0, 2.81, 23.55], [3.99, 4.23, 23.5], [0.0, 0.33, 25.06], [2.0, 1.49, 25.6], [1.99, 8.88, 8.01], [3.99, 10.0, 7.38], [0.0, 5.63, 9.45], [2.0, 7.05, 9.55], [2.0, 8.48, 11.55], [0.0, 9.9, 11.51], [0.0, 5.64, 13.52], [2.0, 7.06, 13.52], [2.0, 8.47, 15.51], [0.0, 9.88, 15.51], [0.0, 5.64, 17.51], [2.0, 7.06, 17.51], [2.0, 8.47, 19.51], [0.0, 9.88, 19.51], [0.0, 5.65, 21.48], [2.0, 7.06, 21.51], [2.0, 8.47, 23.51], [0.0, 9.89, 23.48], [0.0, 6.04, 25.05], [2.0, 7.2, 25.59], [1.99, 14.53, 8.01], [3.99, 15.65, 7.38], [0.0, 11.28, 9.45], [2.0, 12.7, 9.55], [2.0, 14.12, 11.55], [0.0, 15.54, 11.51], [0.0, 11.29, 13.52], [2.0, 12.7, 13.52], [2.0, 14.11, 15.51], [0.0, 15.52, 15.51], [0.0, 11.29, 17.51], [2.0, 12.7, 17.51], [2.0, 14.11, 19.51], [0.0, 15.52, 19.51], [0.0, 11.3, 21.47], [2.0, 12.72, 21.52], [2.0, 14.09, 23.55], [3.99, 15.51, 23.49], [0.0, 11.66, 25.07], [2.0, 12.83, 25.63], [1.99, 20.17, 8.01], [3.99, 21.29, 7.38], [0.0, 16.92, 9.45], [2.0, 18.34, 9.55], [2.0, 19.77, 11.55], [0.0, 21.19, 11.51], [0.0, 16.93, 13.52], [2.0, 18.35, 13.52], [2.0, 19.76, 15.51], [0.0, 21.17, 15.51], [0.0, 16.93, 17.51], [2.0, 18.35, 17.51], [2.0, 19.76, 19.51], [0.0, 21.17, 19.51], [0.0, 16.94, 21.47], [2.0, 18.35, 21.52], [2.0, 19.72, 23.55], [0.0, 21.14, 23.48], [0.0, 17.27, 25.08], [2.0, 18.43, 25.61], [1.98, 15.74, 53.1], [3.98, 12.92, 52.92], [3.98, 17.54, 52.91], [3.98, 22.23, 52.9], [1.99, 20.4, 52.67], [1.98, 15.05, 50.74], [3.97, 13.22, 50.51], [3.98, 17.9, 50.51], [3.98, 22.53, 50.49], [1.98, 19.7, 50.28], [3.99, 15.87, 47.76], [1.98, 13.01, 47.5], [1.99, 17.66, 47.49], [1.99, 22.31, 47.48], [3.98, 20.5, 47.23], [3.99, 15.17, 45.35], [1.99, 13.37, 45.09], [1.98, 18.02, 45.07], [1.99, 0.09, 45.06], [3.98, 19.81, 44.82], [1.99, 15.98, 42.32], [3.98, 13.12, 42.07], [3.98, 17.77, 42.06], [3.98, 22.42, 42.05], [1.98, 20.61, 41.79], [1.99, 15.28, 39.92], [3.98, 13.48, 39.65], [3.98, 18.13, 39.64], [3.98, 0.2, 39.63], [1.99, 19.92, 39.39], [3.99, 16.09, 36.89], [1.98, 13.23, 36.64], [1.99, 17.88, 36.63], [1.99, 22.53, 36.62], [3.98, 20.72, 36.36], [3.99, 15.39, 34.49], [1.99, 13.59, 34.22], [1.98, 18.24, 34.21], [1.99, 0.31, 34.2], [3.98, 20.03, 33.95], [1.99, 16.2, 31.37], [3.98, 13.39, 31.2], [3.98, 18.01, 31.16], [3.96, 0.1, 31.18], [1.98, 20.86, 30.94], [1.98, 15.51, 28.97], [3.97, 13.66, 28.76], [3.98, 18.36, 28.76], [3.98, 0.47, 28.77], [1.99, 20.18, 28.55], [3.98, 4.45, 53.1], [1.98, 1.63, 52.92], [1.98, 6.25, 52.91], [1.99, 10.94, 52.9], [3.98, 9.11, 52.67], [3.98, 3.76, 50.74], [1.98, 1.93, 50.51], [1.98, 6.61, 50.51], [1.98, 11.24, 50.49], [3.98, 8.41, 50.28], [1.99, 4.58, 47.76], [3.98, 1.72, 47.5], [3.98, 6.37, 47.49], [3.98, 11.02, 47.48], [1.98, 9.21, 47.23], [1.99, 3.88, 45.35], [3.98, 2.08, 45.09], [3.98, 6.73, 45.07], [3.98, 11.38, 45.06], [1.99, 8.52, 44.82], [3.99, 4.69, 42.32], [1.98, 1.83, 42.07], [1.99, 6.48, 42.06], [1.99, 11.13, 42.05], [3.98, 9.32, 41.79], [3.99, 3.99, 39.92], [1.99, 2.19, 39.65], [1.98, 6.84, 39.64], [1.99, 11.49, 39.63], [3.98, 8.63, 39.39], [1.99, 4.8, 36.89], [3.98, 1.94, 36.64], [3.98, 6.59, 36.63], [3.98, 11.24, 36.62], [1.98, 9.43, 36.36], [1.99, 4.11, 34.49], [3.98, 2.3, 34.22], [3.98, 6.95, 34.21], [3.98, 11.6, 34.2], [1.99, 8.74, 33.95], [3.98, 4.94, 31.48], [1.99, 2.09, 31.29], [1.98, 6.75, 31.28], [1.97, 11.42, 31.21], [3.98, 9.58, 30.97], [3.98, 4.29, 29.07], [1.98, 2.45, 28.86], [1.99, 7.05, 28.88], [1.98, 11.69, 28.8], [3.98, 8.86, 28.61]], "relaxed_positions_A": [[1.99, 3.24, 8.01], [3.99, 4.36, 7.38], [0.0, 22.57, 9.45], [2.0, 1.41, 9.55], [2.0, 2.83, 11.55], [0.0, 4.25, 11.51], [0.0, 0.0, 13.52], [2.0, 1.41, 13.52], [2.0, 2.82, 15.51], [0.0, 4.23, 15.51], [0.0, 0.0, 17.51], [2.0, 1.41, 17.51], [2.0, 2.82, 19.51], [0.0, 4.23, 19.51], [0.0, 0.0, 21.49], [2.0, 1.42, 21.51], [2.0, 2.8, 23.56], [3.99, 4.22, 23.48], [0.0, 0.32, 25.08], [2.0, 1.49, 25.6], [1.99, 8.88, 8.01], [3.99, 10.0, 7.38], [0.0, 5.63, 9.45], [2.0, 7.05, 9.55], [2.0, 8.48, 11.55], [0.0, 9.9, 11.51], [0.0, 5.64, 13.52], [2.0, 7.06, 13.52], [2.0, 8.47, 15.51], [0.0, 9.88, 15.51], [0.0, 5.64, 17.51], [2.0, 7.06, 17.51], [2.0, 8.47, 19.51], [0.0, 9.88, 19.51], [0.0, 5.65, 21.48], [2.0, 7.07, 21.51], [2.0, 8.46, 23.54], [0.0, 9.88, 23.47], [0.0, 6.02, 25.05], [2.0, 7.19, 25.59], [1.99, 14.53, 8.01], [3.99, 15.65, 7.38], [0.0, 11.28, 9.45], [2.0, 12.7, 9.55], [2.0, 14.12, 11.55], [0.0, 15.54, 11.51], [0.0, 11.29, 13.52], [2.0, 12.7, 13.52], [2.0, 14.11, 15.51], [0.0, 15.52, 15.51], [0.0, 11.29, 17.51], [2.0, 12.7, 17.51], [2.0, 14.11, 19.51], [0.0, 15.52, 19.51], [0.0, 11.31, 21.48], [2.0, 12.72, 21.51], [2.0, 14.08, 23.57], [3.99, 15.5, 23.48], [-0.0, 11.65, 25.09], [2.0, 12.82, 25.64], [1.99, 20.17, 8.01], [3.99, 21.29, 7.38], [0.0, 16.92, 9.45], [2.0, 18.34, 9.55], [2.0, 19.77, 11.55], [0.0, 21.19, 11.51], [0.0, 16.93, 13.52], [2.0, 18.35, 13.52], [2.0, 19.76, 15.51], [0.0, 21.17, 15.51], [0.0, 16.93, 17.51], [2.0, 18.35, 17.51], [2.0, 19.76, 19.51], [0.0, 21.17, 19.51], [0.0, 16.94, 21.49], [2.0, 18.35, 21.51], [2.0, 19.72, 23.56], [0.0, 21.13, 23.47], [-0.0, 17.26, 25.09], [2.0, 18.42, 25.61], [1.98, 15.74, 53.13], [3.98, 12.91, 52.95], [3.98, 17.54, 52.94], [3.98, 22.23, 52.94], [1.98, 20.4, 52.71], [1.98, 15.05, 50.78], [3.97, 13.21, 50.54], [3.97, 17.9, 50.55], [3.98, 22.53, 50.52], [1.98, 19.7, 50.32], [3.98, 15.87, 47.79], [1.98, 13.01, 47.54], [1.99, 17.66, 47.53], [1.98, 22.31, 47.52], [3.98, 20.5, 47.26], [3.98, 15.17, 45.39], [1.98, 13.37, 45.12], [1.98, 18.01, 45.11], [1.98, 0.09, 45.1], [3.98, 19.81, 44.86], [1.99, 15.98, 42.36], [3.98, 13.12, 42.1], [3.98, 17.77, 42.09], [3.98, 22.42, 42.08], [1.98, 20.61, 41.83], [1.99, 15.28, 39.95], [3.98, 13.48, 39.69], [3.98, 18.13, 39.67], [3.98, 0.2, 39.66], [1.98, 19.92, 39.42], [3.98, 16.09, 36.92], [1.98, 13.23, 36.67], [1.99, 17.88, 36.66], [1.98, 22.53, 36.65], [3.98, 20.72, 36.39], [3.98, 15.39, 34.52], [1.98, 13.59, 34.25], [1.98, 18.24, 34.24], [1.98, 0.31, 34.23], [3.98, 20.03, 33.99], [1.99, 16.24, 31.39], [3.98, 13.4, 31.19], [3.98, 18.05, 31.16], [3.97, 0.12, 31.19], [1.98, 20.87, 30.93], [1.98, 15.52, 28.99], [3.96, 13.68, 28.77], [3.98, 18.36, 28.75], [3.98, 0.49, 28.77], [1.99, 20.18, 28.55], [3.98, 4.45, 53.13], [1.98, 1.63, 52.95], [1.98, 6.25, 52.94], [1.98, 10.94, 52.94], [3.98, 9.11, 52.71], [3.98, 3.76, 50.78], [1.98, 1.92, 50.54], [1.98, 6.61, 50.55], [1.98, 11.24, 50.52], [3.98, 8.41, 50.32], [1.99, 4.58, 47.79], [3.98, 1.72, 47.54], [3.98, 6.37, 47.53], [3.98, 11.02, 47.52], [1.98, 9.21, 47.26], [1.99, 3.88, 45.39], [3.98, 2.08, 45.12], [3.98, 6.72, 45.11], [3.98, 11.38, 45.1], [1.98, 8.52, 44.86], [3.98, 4.69, 42.36], [1.98, 1.83, 42.1], [1.99, 6.48, 42.09], [1.98, 11.13, 42.08], [3.98, 9.32, 41.83], [3.98, 3.99, 39.95], [1.98, 2.19, 39.69], [1.98, 6.84, 39.67], [1.98, 11.49, 39.66], [3.98, 8.63, 39.42], [1.99, 4.8, 36.92], [3.98, 1.94, 36.67], [3.98, 6.59, 36.66], [3.98, 11.24, 36.65], [1.98, 9.43, 36.39], [1.99, 4.1, 34.52], [3.98, 2.3, 34.25], [3.98, 6.95, 34.24], [3.98, 11.6, 34.23], [1.98, 8.74, 33.99], [3.98, 4.99, 31.52], [1.98, 2.1, 31.29], [1.98, 6.8, 31.3], [1.97, 11.43, 31.22], [3.98, 9.59, 30.95], [3.98, 4.31, 29.1], [1.98, 2.47, 28.88], [1.99, 7.04, 28.89], [1.98, 11.71, 28.8], [3.98, 8.85, 28.6]], "largest_force_eV_per_A": 0.037}, "run_times": ["structure search with the learned potential PET-MAD and D3 (180 atoms): 412 s on 16 vCPUs (AMD EPYC).", "r²SCAN+rVV10 potentials and edges of a bulk crystal in our DFT code, 2 runs (2 to 10 atoms): 5 to 7 s each on 16 vCPUs (AMD EPYC, Intel Xeon).", "HSE06 band edges of a bulk crystal in our DFT code, 2 runs (2 to 10 atoms): 6 to 13 s each on 16 vCPUs (AMD EPYC).", "r²SCAN+rVV10 relaxation of a slab in our DFT code, 3 runs (80 to 180 atoms): 74 to 699 s each on 16 vCPUs (AMD EPYC, Intel Xeon).", "r²SCAN+rVV10 single point of a slab in our DFT code, 3 runs (80 to 180 atoms): 101 to 608 s each on 16 vCPUs (AMD EPYC)."]}